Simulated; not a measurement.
{"material": "Pmc2₁ ScAlN₂(010) [wurtzite (10-10)] on P4₂/mnm MnF₂(100)", "family": "junctions of semiconductors and insulators", "design": {"substrate": "MnF2", "film": "ScAlN2", "fit": 1}, "method": "One abrupt interface between two stoichiometric slabs in vacuum, at 0 K, with the film strained to the substrate. Indices are on the axes of each space group's standard setting. Each crystal was relaxed beforehand in r²SCAN+rVV10 in VASP. The learned potential PET-MAD ranked its faces and endings, and with D3 chose the arrangement, and but for magnetic metals and some other magnets set the film's thinning and inner displacements and each slab's far face, which DFT holds as they are. r²SCAN+rVV10 in our DFT code (PAW, 480 eV, dipole correction) relaxed up to 6 Å on each side of the interface, and the same atoms of each slab alone, for up to three pairs of endings. The values are those of the pair with the highest work of separation less the cost of its two cuts, which is the potential's less what the bare slabs gain in DFT. Band edges are those of the unstrained bulk crystals in HSE06, plus any spin–orbit shift from r²SCAN in VASP, lined up by the atoms' potentials in each slab's middle, and followed to the interface along any field there.", "check_against_measurements": {"summary": "The valence offsets were compared with published measurements on 103 pairs, whatever face was measured, and the conduction offsets on 40, many of them derived from measured gaps. They were 0.91 and 0.93 eV off (root mean square). Half of the valence offsets were within 0.38 eV, but 19 missed by over 1 eV, and the worst by 3.9 eV. Sorted afterwards, those with a face that is said to be made neutral by a partly filled plane, or with a warning of a field, did no better than predicting no change, and those with a gap of over 6 eV were about 1.2 eV off. The work and the dipole are unchecked. About a fifth of the library was added after this comparison: most of its magnets, ordered alloys and semimetals, every crystal of over 24 atoms, and those with Pr, Nd or a noble gas.", "properties": {"valence offset": {"bar": "missed, with a mean error in a change of 0.92 eV, against a bar of 0.35 and 1.76 for predicting no change", "least_change_taken_as_resolved": "0.95 eV"}, "conduction offset": {"bar": "missed, with a mean error in a change of 0.70 eV, against a bar of 0.35 and 1.42 for predicting no change", "least_change_taken_as_resolved": "0.95 eV"}}}, "warnings": ["HSE06 can miss a magnet's gap by over 1 eV. It makes those of iron(III)'s and chromium(III)'s oxides too wide, and those of manganese(II)'s compounds too narrow.", "Under this face, ScAlN₂'s ordered cell has planes with unlike shares of Sc and Al, where a random alloy's are alike. So its bare levels and the values belong to this ordering and ending, and needn't be the alloy's.", "ScAlN₂ is a small ordered cell, which stands for a crystal whose mixed atoms are usually disordered. Its gap and band edges may differ from a random one's by a few tenths of an eV.", "Nothing tests how far the two crystals would react in time, or whether this interface could be grown. Other faces, endings or oxygen contents can give very different values."], "substrate": {"formula": "MnF2", "space_group": "P4_2/mnm", "lattice_lengths_A": [4.835, 4.835, 3.29], "face": "(100)", "cells_in_the_ending": 1, "outer_planes_before_relaxing": "F, Mn at 0.9 Å, F at 1.9 Å, F at 2.4 Å", "on_the_relaxed_bare_face": "each element's outermost atom lies at a depth of 0.0 Å for F and 0.9 Å for Mn", "space_group_note": "The group is that without the spins. The cell was relaxed in a magnetic order of lower symmetry.", "hse06_gap_eV": 4.82, "r2scan_rvv10_gap_without_spin_orbit_coupling_eV": 2.88, "spin_orbit_coupling_included": false, "bare_ionisation_energy_eV": 7.57, "bare_electron_affinity_eV": 2.75}, "film": {"formula": "ScAlN2", "space_group": "Pmc2_1", "lattice_lengths_A": [3.322, 5.916, 4.934], "face": "(010)", "cells_in_the_ending": 1, "outer_planes_before_relaxing": "ScN, AlN at 1.0 Å, AlN at 2.8 Å", "on_the_relaxed_bare_face": "each element's outermost atom lies at a depth of 0.0 Å for Sc, 0.0 Å for N and 0.9 Å for Al", "note": "The lattice lengths are the unstrained crystal's, and the bare levels the strained film's.", "hse06_gap_eV": 4.21, "r2scan_rvv10_gap_without_spin_orbit_coupling_eV": 3.37, "spin_orbit_coupling_included": false, "bare_ionisation_energy_eV": 4.53, "bare_electron_affinity_eV": 0.32}, "fit": "1 cell of ScAlN₂(010) on 1 of MnF₂(100), with [100] along [001], in 15.9 Å² and 56 atoms; the film is strained by −1.0% and −2.0% in the plane and +1.6% along its normal", "values": {"valence_offset_eV": 0.72, "conduction_offset_eV": 0.11, "work_of_separation_J_per_m2": 2.57, "shortest_distance_across_A": 2.07, "interface_dipole_eV": -2.32, "alignment": "between types I and II, as the two conduction edges are nearly level"}, "standard_errors": {}, "definitions": {"valence_offset_eV": "The film's valence edge less the substrate's.", "conduction_offset_eV": "The film's conduction edge less the substrate's.", "work_of_separation_J_per_m2": "The energy to part the interface into two relaxed slabs, with the film still strained.", "shortest_distance_across_A": "The shortest distance between an atom of the substrate and one of the film.", "interface_dipole_eV": "How far joining raises the film's levels against the substrate's, from where a common vacuum level puts them."}, "search": ["the learned potential PET-MAD, with D3's dispersion, relaxed 32 placings, and has a work of separation of 2.31 J/m² for this one", "MnF₂ ends, before relaxing and in one cell of its face, in F, Mn at 0.9 Å, F at 1.9 Å, F at 2.4 Å", "ScAlN₂ ends, before relaxing and in one cell of its face, in ScN, AlN at 1.0 Å, AlN at 2.8 Å", "ScAlN₂'s indices are on its ordered cell's axes, and its (010) is the (10-10) face of its parent wurtzite", "the potential has no spin, and was given Zn in place of Mn", "in the search, magnetic MnF₂ kept its bulk's structure throughout"], "other_endings": [], "bonding": "shortest distance across 2.07 Å (N–Mn, the film's atom first); contacts within 1.17 times their covalent radii and 0.7 Å of both atoms' shortest: N–Mn 6.3 per nm² at 2.07 Å, Sc–F 12.6 per nm² at 2.27 Å", "magnetism": ["bulk MnF₂ is antiferromagnetic, with 4.6 µB on Mn, which came lowest from 7 collinear starts in VASP's r²SCAN before it was relaxed, by 15 meV for each magnetic atom; longer and non-collinear orders weren't tried, and the real crystal's may differ", "in our DFT code's spheres, which differ from VASP's, its magnetic atoms nearest the interface have 4.1 µB on Mn, against 4.1 µB on Mn at the bare face; inside the slab they have 4.2 µB on Mn", "MnF₂'s cells are counted as magnetic ones, and its slab's moments needn't cancel", "with spins started as in the bulk, the joined cell has 0.0 µB, and its parts 0.0"], "moments_of_the_structures_atoms_bohr_magnetons": [-0.07, -4.18, -0.02, 0.02, 4.2, 0.03, -0.03, -4.2, -0.03, 0.03, 4.2, 0.03, -0.03, -4.2, -0.03, 0.03, 4.2, 0.03, -0.03, -4.2, -0.03, 0.05, 4.08, 0.05, -0.0, 0.0, 0.0, 0.0, 0.0, -0.0, -0.0, 0.0, 0.0, -0.0, -0.0, -0.0, 0.0, 0.0, -0.0, 0.0, 0.0, 0.0, 0.0, 0.0, 0.0, 0.0, 0.0, 0.0, 0.0, 0.0, 0.0, 0.0, 0.0, 0.0, 0.02, 0.01], "structure": {"cell_A": [[3.29, 0.0, 0.0], [0.0, 4.835, 0.0], [0.0, 0.0, 56.0]], "symbols": "F Mn F F Mn F F Mn F F Mn F F Mn F F Mn F F Mn F F Mn F Sc N Al N N Al N Sc Sc N Al N N Al N Sc Sc N Al N N Al N Sc Sc N Al N N Al N Sc", "substrate_atoms": 24, "positions_from_the_learned_potential_A": [[0.0, 1.47, 7.03], [1.64, 2.42, 7.98], [0.0, 3.37, 8.93], [1.64, 0.95, 9.45], [0.0, 4.84, 10.39], [1.64, 3.89, 11.34], [0.0, 1.47, 11.86], [1.64, 2.42, 12.81], [0.0, 3.37, 13.76], [1.64, 0.95, 14.28], [0.0, 4.84, 15.23], [1.64, 3.89, 16.18], [0.0, 1.47, 16.7], [1.64, 2.42, 17.65], [0.0, 3.37, 18.6], [1.64, 0.95, 19.12], [0.0, 0.0, 20.07], [1.64, 3.89, 21.01], [0.0, 1.47, 21.54], [1.64, 2.42, 22.48], [0.0, 3.37, 23.43], [1.64, 0.95, 23.95], [0.0, 0.0, 24.9], [1.64, 3.89, 25.85], [3.29, 0.46, 48.97], [3.29, 3.23, 48.95], [1.64, 2.85, 48.07], [1.64, 0.92, 47.91], [1.64, 3.33, 46.24], [1.64, 0.37, 46.12], [3.29, 0.73, 45.18], [3.29, 2.9, 45.13], [3.29, 0.48, 43.05], [0.0, 3.14, 43.0], [1.65, 2.8, 42.04], [1.64, 0.91, 41.92], [1.64, 3.33, 40.26], [1.64, 0.38, 40.14], [0.0, 0.73, 39.18], [3.29, 2.9, 39.13], [3.29, 0.48, 37.04], [0.0, 3.14, 36.99], [1.65, 2.8, 36.04], [1.64, 0.91, 35.91], [1.64, 3.33, 34.25], [1.64, 0.38, 34.13], [0.0, 0.73, 33.17], [3.29, 2.9, 33.12], [0.0, 0.49, 31.02], [3.29, 3.14, 31.02], [1.64, 2.8, 30.07], [1.64, 0.92, 29.89], [1.64, 3.36, 28.33], [1.64, 0.42, 28.06], [3.29, 0.82, 27.09], [3.29, 2.94, 27.18]], "relaxed_positions_A": [[0.0, 1.47, 7.03], [1.64, 2.42, 7.98], [0.0, 3.37, 8.93], [1.64, 0.95, 9.45], [0.0, 4.84, 10.39], [1.64, 3.89, 11.34], [0.0, 1.47, 11.86], [1.64, 2.42, 12.81], [0.0, 3.37, 13.76], [1.64, 0.95, 14.28], [0.0, 4.84, 15.23], [1.64, 3.89, 16.18], [0.0, 1.47, 16.7], [1.64, 2.42, 17.65], [0.0, 3.37, 18.6], [1.64, 0.95, 19.12], [0.0, 0.0, 20.07], [1.64, 3.85, 20.97], [-0.0, 1.44, 21.57], [1.64, 2.43, 22.48], [-0.0, 3.47, 23.31], [1.64, 0.87, 23.91], [-0.0, 0.01, 24.88], [1.64, 3.14, 25.41], [3.29, 0.16, 48.75], [3.29, 2.92, 48.73], [1.64, 2.54, 47.85], [1.64, 0.62, 47.69], [1.64, 3.03, 46.02], [1.64, 0.07, 45.9], [3.29, 0.43, 44.96], [3.29, 2.6, 44.91], [3.29, 0.18, 42.83], [0.0, 2.84, 42.78], [1.65, 2.49, 41.82], [1.65, 0.61, 41.7], [1.65, 3.03, 40.04], [1.65, 0.07, 39.92], [0.0, 0.42, 38.96], [3.29, 2.6, 38.91], [3.29, 0.18, 36.82], [0.0, 2.84, 36.77], [1.65, 2.49, 35.81], [1.65, 0.61, 35.69], [1.65, 3.03, 34.03], [1.65, 0.07, 33.91], [0.0, 0.42, 32.95], [3.29, 2.6, 32.9], [-0.0, 0.17, 30.81], [3.29, 2.84, 30.78], [1.64, 2.48, 29.83], [1.64, 0.6, 29.68], [1.64, 3.01, 28.06], [1.64, 0.07, 27.89], [3.29, 0.44, 26.9], [3.29, 2.6, 26.89]], "largest_force_eV_per_A": 0.044}, "run_times": ["structure search with the learned potential PET-MAD and D3 (56 atoms): 124 s on 16 vCPUs (AMD EPYC).", "r²SCAN+rVV10 potentials and edges of a bulk crystal in our DFT code, 2 runs (6 to 8 atoms): 4 to 6 s each on 16 vCPUs (AMD EPYC).", "HSE06 band edges of a bulk crystal in our DFT code, 2 runs (6 to 8 atoms): 5 to 20 s each on 16 vCPUs (AMD EPYC, Intel Xeon).", "r²SCAN+rVV10 relaxation of a slab in our DFT code, 3 runs (24 to 56 atoms): 51 to 855 s each on 16 vCPUs (AMD EPYC, Intel Xeon).", "r²SCAN+rVV10 single point of a slab in our DFT code, 3 runs (24 to 56 atoms): 32 to 156 s each on 16 vCPUs (Intel Xeon)."]}